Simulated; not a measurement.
{"formula": "FrY(BH4)4", "space_group": "I4_1/a", "property": "relaxed structure and formation energy", "method": {"name": "r²SCAN", "program": "dft", "known_error": "On compounds other than oxides and halides in our tests, it missed measured formation enthalpies by 0.06 eV per atom and volumes by 1.6% on average."}, "notes": ["The values with spin–orbit coupling rest on a further run, with no atom moved. All the others leave it out.", "The hull is built from a list of measured and predicted phases of these elements, in the same method. Most of those were relaxed by a learned potential and then loosely by DFT, which in a few left the potential's cell as it was.", "The formation energy leaves out zero-point energy, which matters with so much hydrogen.", "A label such as H1 counts that element's sites, in the structure's order.", "Our list of phases has no other structure of this formula, so none was compared.", "Nearly all the compounds of Fr from which the hull is built are copies of like elements' compounds, so a missing competing phase is likelier than usual.", "Francium has no stable isotope, so this crystal is radioactive.", "The gap in r²SCAN is typically 20 to 30% too narrow, by our tests."], "values": {"formation_energy_eV_per_atom": -0.367, "energy_above_hull_meV_per_atom": 0, "band_gap_eV": 6.59, "gap_is_direct": false, "least_direct_gap_eV": 6.61, "density_g_per_cm3": 2.25, "volume_Å3_per_atom": 12.47, "magnetic_order": "none", "formation_energy_with_spin_orbit_eV_per_atom": -0.367, "band_gap_with_spin_orbit_eV": 6.59, "least_direct_gap_with_spin_orbit_eV": 6.6, "dimensions_of_bonding": 3, "is_polar": false, "nearest_neighbours_Å": {"B–H": 1.2, "Y–H": 2.3, "Fr–H": 3.19}, "neighbours": {"Fr": "12 H (4 at 3.19, 4 at 3.36 and 4 at 3.37 Å)", "Y": "12 H (4 at 2.30, 4 at 2.32 and 4 at 2.33 Å) [distorted YH₁₂ cuboctahedron]", "B": "4 H (1 at 1.20, 2 at 1.23 and 1 at 1.24 Å)", "H1 and H3": "1 B at 1.23 Å and 1 Y at 2.30 to 2.33 Å", "H2": "1 B at 1.24 Å, 1 Y at 2.32 Å and 1 Fr at 3.36 Å", "H4": "1 B at 1.20 Å and 2 Fr at 3.19 and 3.37 Å"}, "shortest_distances_of_other_pairs_Å": {"Y–B": 2.48, "Fr–B": 3.77}, "lowest_mixture_of_other_formulas": [{"formula": "Y(BH4)3", "space_group": "Fm-3c", "share_of_atoms": 0.727, "formation_energy_eV_per_atom": -0.335, "structure_is_by_analogy": true}, {"formula": "FrBH4", "space_group": "P4_2/nmc", "share_of_atoms": 0.273, "formation_energy_eV_per_atom": -0.432, "structure_is_by_analogy": true}], "energy_above_that_mixture_meV_per_atom": -6}, "structure": {"origin_choice": 2, "cell": {"a": 7.598, "c": 19.006}, "sites": [["Fr", "4a", 0, 0.25, 0.125], ["Y", "4b", 0, 0.25, 0.625], ["B", "16f", 0.1091, -0.0015, 0.6954], ["H", "16f", 0.0458, 0.4681, 0.7091], ["H", "16f", 0.1156, 0.4678, 0.3684], ["H", "16f", 0.1159, 0.4446, 0.5444], ["H", "16f", 0.1277, 0.0849, 0.9792]], "relaxed_in": "r²SCAN", "before_relaxation": {"source": "a guess, made by putting other elements into another crystal's structure, with its cell estimated from like compounds, by learned potentials and a fit to DFT's volumes", "space_group": "I4_1/a", "origin_choice": 2, "cell": {"a": 7.671, "c": 18.914}, "sites": [["Fr", "4a", 0, 0.25, 0.125], ["Y", "4b", 0, 0.25, 0.625], ["B", "16f", 0.1143, 0.0022, 0.6981], ["H", "16f", 0.0321, 0.451, 0.7175], ["H", "16f", 0.1003, 0.4629, 0.365], ["H", "16f", 0.1205, 0.4621, 0.5481], ["H", "16f", 0.1337, 0.0829, 0.9834]]}}, "notes_on_the_results": {"notes": ["DFT reaches this structure both by itself and after a learned potential has taken the relaxation's first steps. No distortion of lower symmetry was looked for, except any that an order of spins or orbitals brings, so the crystal may be unstable against one.", "Through its 12 H, Y shares faces with 4 B. Through its 4 H, B shares a face with 1 Y. That count leaves out Fr.", "The formation energy is relative to bcc Fr (a calculated form, as the solid has never been made), hcp Y (ferromagnetic in r²SCAN, unlike the real metal; the moments lower that metal by about 40 meV per Y atom), α-rhombohedral B and H₂ molecules.", "The relaxed crystal is itself among the listed phases, one built by analogy with a form of CsYB₄H₁₆.", "No moments survive from a start with parallel spins.", "The band gap is indirect, from a point near k = (0.22, 0.08, 0) to the zone-boundary point k = (0, 0, 1). The least direct gap lies at the zone-boundary point k = (0, 0, 1). Here k is in the reciprocal axes of the conventional cell."]}, "run_times": {"relaxation_and_ground_state": ["The learned potential PET-MAD, first guess at the structure, which DFT may not use (44 atoms): 18 s on 4 vCPUs (AMD EPYC).", "r²SCAN single point, 3 runs (44 atoms): from 10 s (75 k-points) to 20 s (3×3×3 k-mesh, spin-polarised) on 16 vCPUs (Intel Xeon), summing to 46 s.", "r²SCAN single point (44 atoms, 16 k-points): 18 s on 4 vCPUs (Intel Xeon).", "r²SCAN relaxation, 2 runs (44 atoms): 27 s (16 k-points, 8 steps) and 59 s (3×3×3 k-mesh, 11 steps) on 16 vCPUs.", "r²SCAN single point with band energies, 3 runs (44 atoms, 3×3×3 k-mesh): from 11 s (bands at 26 k-points) to 11 s (bands at 15 k-points) on 16 vCPUs (Intel Xeon), summing to 33 s.", "r²SCAN+SOC single point with band energies (44 atoms, 16 k-points, bands at 10 k-points): 69 s on 16 vCPUs (Intel Xeon).", "Together these used 65 vCPU-minutes."]}}